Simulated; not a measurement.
{"formula": "CaLa3Ni14", "space_group": "R3m", "property": "orbital make-up of the electronic states", "method": {"name": "r²SCAN, with Löwdin's projections of the states", "program": "our DFT code", "known_error": "In our tests on 61 crystals, our DFT code and VASP agreed within 0.05 eV on a centre and 1 point on a share nine times in ten, but another choice of orbitals often changes a share by 10 to 60% of itself, and typically moves a centre by 0.1 eV, or by 0.3 for an early metal's d and 0.7 for a metal's p."}, "notes": ["Our DFT code projects the states on free atoms' orbitals, made orthogonal by Löwdin's method, and our own script averages over energy, so counts and shares are approximate.", "A shell's centre is the mean energy of the middle 80% of its filled states, over all its element's atoms, and its marks are the means around their 10% and 90% points. Its count includes its share of the bonds, so a formally empty shell has one too.", "Energies are from the Fermi level, and states are counted down to −12 eV, or −17 for La 5d. A shell may have gaps between its marks, so its centre is a mean and needn't be a level. Weight in a distant band can pull a mark far out, and the centre too.", "Densities of states are of both spins, and are converged to about 5%, except beside narrow peaks and in dips. Those at the Fermi level are averaged over about 0.1 eV, so beside a steep edge they take in its tail.", "The rest of the states lies in shells that aren't named, such as most elements' outer s, or in no orbital, as between the atoms. Most metals' empty p shells aren't projected on, so their neighbours' counts and shares take in part of that weight.", "The empty d shell of Ca is projected on for the shares, and not for the counts.", "The d shells of Ca and La are wide enough to take in part of the neighbours' states, so their weight in the filled states and at the Fermi level can be too high.", "The f shell of La is empty in the free atom, so its count is mixed in from other states, and its weight in the filled states and at the Fermi level depends much on the projection."], "caution": "The crystal's structure or ground state is in some doubt; see the notes after the results.", "structure": {"cell": {"a": 4.987, "c": 36.322}, "sites": [["Ca", "3a", 0, 0, -0.0002], ["La", "3a", 0, 0, 0.0946], ["La", "3a", 0, 0, 0.1984], ["La", "3a", 0, 0, 0.2955], ["Ni", "3a", 0, 0, 0.4257], ["Ni", "3a", 0, 0, 0.5351], ["Ni", "3a", 0, 0, 0.6481], ["Ni", "3a", 0, 0, 0.7599], ["Ni", "3a", 0, 0, 0.8689], ["Ni", "9b", 0.1663, 0.8337, 0.5896], ["Ni", "9b", 0.1666, 0.8334, 0.4806], ["Ni", "9b", 0.1675, 0.8325, 0.372]], "relaxed_in": "r²SCAN", "starting_structure": "a guess, made by putting other elements into another crystal's structure, and relaxing or resizing it with learned potentials"}, "values": {"filled_shells": {"La 5d": {"electrons_per_atom": 2.6, "centre_eV": -2.82, "lower_mark_eV": -4.9, "upper_mark_eV": -0.9}, "La 4f": {"electrons_per_atom": 0.3, "centre_eV": -1.84, "lower_mark_eV": -3.4, "upper_mark_eV": -0.5}, "Ni 3d": {"electrons_per_atom": 8.9, "centre_eV": -1.85, "lower_mark_eV": -3.3, "upper_mark_eV": -0.6}}, "states_at_the_fermi_level_per_eV_per_atom": 0.71, "mean_states_per_eV_per_atom_in_ranges_from_the_fermi_level": {"−1.5 to 0 eV": 2.02, "−0.3 to 0 eV": 0.74, "0 to 0.3 eV": 0.68, "0 to 1.5 eV": 0.58}, "shares_at_the_fermi_level_percent": {"Ni 3d": 76, "La 5d": 7, "Ca 3d": 1, "La 4f": 1, "the rest": 14}, "states_at_the_fermi_level_per_eV_per_atom_of_its_element": {"Ca 3d": 0.16, "La 5d": 0.32, "La 4f": 0.045, "Ni 3d": 0.7}}, "ground_state": {"method": "r²SCAN", "program": "our DFT code", "energy_above_hull_meV_per_atom": 1, "magnetic_order": "ferromagnetic", "kind_of_order_is_decided_in_this_method": false}, "notes_on_the_results": {"notes": ["Within 1.5 eV of the Fermi level the density of states, per eV and atom and averaged over about 0.1 eV, is highest (3.11) at −1.00 eV. Within 1.5 eV of the Fermi level it is lowest (0.41) at +0.60 eV.", "The remaining notes are on the crystal's structure and ground state.", "The magnetic order is undecided, since the lowest states are too close to rank with confidence. DFT often gives a metal weak moments that the real one lacks, so this one's may not be real."]}, "run_times": {"this_property": ["Our DFT code, r²SCAN single point with density of states, 2 runs (18 atoms, 8×8×8 k-mesh, 15×15×15 k-mesh for the density of states, spin-polarised): 6.7 to 7.0 min each on 16 vCPUs (AMD EPYC).", "Of these, the runs added for the analysis of the shells (methods run: r²SCAN) used 1.9 vCPU-hours.", "Of these, the runs added for the analysis of the Fermi level (methods run: r²SCAN) used 1.8 vCPU-hours.", "A calculation may also rest on runs that weren't added for it."]}}